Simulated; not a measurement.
{"formula": "Eu4Pa3O12", "space_group": "P1", "property": "band gap", "method": {"name": "HSE06, without phonons or spin–orbit coupling", "program": "dft", "known_error": "In our tests HSE06 and r²SCAN disagreed on which magnets are half-metals, as on Co₂MnSi and Co₂FeSi, and we have no test of one spin's gap against measurement."}, "notes": ["HSE06 exaggerates a metal's splitting of the spins, and can make a half-metal of one that really has no such gap, or no moments.", "The calculation keeps the crystal's symmetry, so it could miss a gap that needs orbitals or charges to order, or atoms to pair.", "The remaining notes are on the crystal's structure and ground state.", "Few compounds of Pa have been made, so a missing competing phase is likelier than usual.", "r²SCAN can make the volume of a compound of divalent Eu 5% too small.", "r²SCAN can choose the wrong magnetic order in a metal."], "caution": "The crystal's structure or ground state is in some doubt; see the notes after the results.", "values": {"band_gap_eV": 0.0, "gap_of_one_spin_eV": 5.13}, "structure": {"cell": {"a": 6.676, "b": 6.783, "c": 6.804, "alpha": 99.51, "beta": 100.03, "gamma": 98.41}, "sites": [["Eu", "1a", 0, 0, 0], ["Eu", "1a", 0.0908, 0.2555, 0.5692], ["Eu", "1a", 0.2527, 0.5546, 0.099], ["Eu", "1a", 0.7908, 0.7201, 0.3951], ["Pa", "1a", 0.3978, 0.8564, 0.7009], ["Pa", "1a", 0.5337, 0.1589, 0.3053], ["Pa", "1a", 0.701, 0.464, 0.8452], ["O", "1a", 0.0919, 0.9134, 0.6343], ["O", "1a", 0.2494, 0.2619, 0.28], ["O", "1a", 0.35, 0.5473, 0.7692], ["O", "1a", 0.3611, 0.944, 0.0179], ["O", "1a", 0.4493, 0.8157, 0.3879], ["O", "1a", 0.4847, 0.1745, 0.6534], ["O", "1a", 0.5823, 0.4097, 0.1193], ["O", "1a", 0.7033, 0.7864, 0.7622], ["O", "1a", 0.7724, 0.4187, 0.5331], ["O", "1a", 0.8073, 0.0541, 0.2852], ["O", "1a", 0.9336, 0.6732, 0.0876], ["O", "1a", 0.9545, 0.3017, 0.8801]], "relaxed_in": "r²SCAN", "starting_structure": "a guess, made by putting other elements into another crystal's structure, and relaxing or resizing it with learned potentials"}, "ground_state": {"method": "r²SCAN", "program": "dft", "energy_above_hull_meV_per_atom": 0, "band_gap_eV": 0.0, "band_gap_with_spin_orbit_eV": 0.0, "magnetic_order": "ferromagnetic", "kind_of_order_is_decided_in_this_method": false}, "notes_on_the_results": {"notes": ["The bands touch, cross or nearly do, so any gap is under 0.05 eV.", "The band edges aren't followed once the gap has closed, so how far the bands overlap or have crossed is unknown.", "It is a half-metal in HSE06: the minority spin has a gap of 5.13 eV, with the Fermi level about 3.9 eV above the gap's lower edge.", "In r²SCAN it is a half-metal too.", "The remaining notes are on the crystal's structure and ground state.", "The magnetic order is undecided, since the lowest states are too close to rank with confidence.", "r²SCAN puts europium's filled 4f states too high, which often closes a gap, and then makes its magnetic order unreliable. In that functional the crystal's electrons nearly fill whole bands, so the real one may well be a semiconductor."]}, "run_times": {"this_property": ["HSE06 single point with band energies, 2 runs (19 atoms, 60 k-points, bands at 11 k-points, spin-polarised): 91 to 93 min each on 32 vCPUs (Intel Xeon).", "PBEsol+U single point, 3 runs (19 atoms, 12 k-points, spin-polarised): 96 s to 2.2 min each on 4 vCPUs (Intel Xeon), summing to 5.7 min.", "PBEsol+U search for the lowest filling of the orbitals (19 atoms, 12 k-points, spin-polarised, light settings): 4.6 min on 4 vCPUs (Intel Xeon).", "Together these used 99 vCPU-hours."]}}